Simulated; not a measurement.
{"material": "Pbcn W₂C(010) on R-3m KLuS₂(10-14)", "family": "metals on semiconductors and insulators", "design": {"substrate": "KLuS2", "film": "W2C", "fit": 1}, "method": "One abrupt interface between two stoichiometric slabs in vacuum, at 0 K, with the film strained to the substrate. Indices are on the axes of each space group's standard setting. Each crystal was relaxed beforehand in r²SCAN+rVV10 in VASP. The learned potential PET-MAD ranked its faces and endings, and with D3 chose the arrangement, and but for magnetic metals and some other magnets set the film's thinning and inner displacements and each slab's far face, which DFT holds as they are. r²SCAN+rVV10 in our DFT code (PAW, 480 eV, dipole correction) relaxed up to 6 Å on each side of the interface, and the same atoms of each slab alone, for up to three pairs of endings. The values are those of the pair with the highest work of separation less the cost of its two cuts, which is the potential's less what the bare slabs gain in DFT. Band edges are those of the unstrained bulk crystals in HSE06, plus any spin–orbit shift from r²SCAN in VASP, lined up by the atoms' potentials in each slab's middle, and followed to the interface along any field there.", "check_against_measurements": {"summary": "The barriers were compared with published measurements on 249 pairs, whatever face was measured and with a pair's two barriers related by its measured gap, and were 0.45 eV off for electrons and 0.53 for holes (root mean square), with the largest misses on wide gaps. Their differences between two substrates under one metal beat predicting none, though for electrons only narrowly without the gaps of over 5 eV, but those between two metals on one substrate didn't: they were 0.44 eV off against 0.38, though 70% of those measured at 0.2 eV or more had the right sign. The works were compared with those of 62 pairs, mostly from liquid drops on ceramics or glass and then raised by 28% (the median by which the solid metals' calculated surface energies exceed their liquids' measured surface tensions), and were 0.76 J/m² too high on average, most of all on nitrides, SiC and diamond, and their differences were worse than predicting none (1.04 against 0.54 J/m²). The dipole is unchecked. Where two metals' barriers were calculated to differ by 0.65 eV or more, the measured difference was typically a third of that, so a ranking of metals is the calculation's, and may not hold in real contacts. The 25 electron barriers that were calculated at 0.6 eV or less, with 1.5 eV or more for holes, were 0.5 eV too low on average. About a fifth of the library was added after this comparison: most of its magnets, ordered alloys and semimetals, every crystal of over 24 atoms, and those with Pr, Nd or a noble gas. Eleven electron barriers with those metals, seven of them Cr's, were then 0.77 eV off, or 0.43 without Cr on BN, which was 2.2 eV too low. Three more were stopped unfinished.", "properties": {"electron barrier": {"bar": "missed, with an error in a change of substrate of 0.63 eV, against a bar of 0.40 and 1.31 for predicting no change", "least_change_taken_as_resolved": "0.65 eV"}, "hole barrier": {"bar": "missed, with an error in a change of substrate of 0.80 eV, against a bar of 0.40 and 1.71 for predicting no change", "least_change_taken_as_resolved": "0.8 eV"}}, "failed": {"a barrier's change between two metals on one substrate": "an error of 0.44 eV, against a bar of 0.40 and 0.38 for predicting no change", "work of separation": "an error in a change of 1.04 J/m², against a bar of 0.45 and 0.54 for predicting no change"}}, "known_limit": "Against measurements of liquid metals on crystals with a gap, this method's works of separation did worse than predicting no change. They are those of ideal, clean faces, and can be many times the measured ones, above all on diamond, SiC and nitrides. Where our DFT code holds a lanthanide's 4f shell in the core, it uses pslibrary's PAW files with an added f projector. That projector was set by agreement with VASP, so a repeat in VASP isn't wholly independent.", "warnings": ["The 4f electrons of Lu are held in the core, as for a trivalent atom, by pslibrary's PAW files with an added f projector that was set by agreement with VASP.", "Nothing tests how far the two crystals would react in time, or whether this interface could be grown. Other faces, endings or oxygen contents can give very different values."], "caution": "Some of these results are doubtful; see the notes after them.", "substrate": {"formula": "KLuS2", "space_group": "R-3m", "lattice_lengths_A": [3.928, 3.928, 21.756], "face": "(10-14)", "cells_in_the_ending": 1, "outer_planes_before_relaxing": "KLuS, S at 0.4 Å, KLuS at 3.0 Å", "on_the_relaxed_bare_face": "each element's outermost atom lies at a depth of 0.0 Å for K, 0.0 Å for S and 0.4 Å for Lu", "hse06_gap_eV": 3.28, "r2scan_rvv10_gap_without_spin_orbit_coupling_eV": 2.74, "spin_orbit_coupling_included": true, "bare_ionisation_energy_eV": 5.31, "bare_electron_affinity_eV": 2.03}, "film": {"formula": "W2C", "space_group": "Pbcn", "lattice_lengths_A": [4.705, 6.063, 5.194], "face": "(010)", "cells_in_the_ending": 1, "outer_planes_before_relaxing": "W₂C, W₂C at 1.5 Å", "on_the_relaxed_bare_face": "each element's outermost atom lies at a depth of 0.0 Å for C and 0.3 Å for W", "note": "The lattice lengths are the unstrained crystal's, and the bare levels the strained film's.", "bare_work_function_eV": 4.37}, "fit": "4 cells of W₂C(010) on 3 of KLuS₂(10-14), with [100] along [3-2-1-1], in 100.8 Å² and 180 atoms; the film is strained by +3.4% and −0.3% in the plane and −1.4% along its normal", "values": {"electron_barrier_eV": 0.97, "hole_barrier_eV": 2.31, "work_of_separation_J_per_m2": 1.58, "shortest_distance_across_A": 2.29, "interface_dipole_eV": 1.37}, "standard_errors": {}, "definitions": {"electron_barrier_eV": "The substrate's conduction edge less the Fermi level.", "hole_barrier_eV": "The Fermi level less the substrate's valence edge.", "work_of_separation_J_per_m2": "The energy to part the interface into two relaxed slabs, with the film still strained.", "shortest_distance_across_A": "The shortest distance between an atom of the substrate and one of the film.", "interface_dipole_eV": "How far joining raises the film's levels against the substrate's, from where a common vacuum level puts them."}, "search": ["the learned potential PET-MAD, with D3's dispersion, relaxed 32 placings of 2 pairs of endings, and has a work of separation of 1.69 J/m² for this one", "KLuS₂ ends, before relaxing and in one cell of its face, in KLuS, S at 0.4 Å, KLuS at 3.0 Å", "W₂C ends, before relaxing and in one cell of its face, in W₂C, W₂C at 1.5 Å"], "other_endings": ["in the same DFT with W₂C ending in W₂C, W₂C at 1.6 Å, which ranks 0.17 J/m² behind: electron barrier 0.54 eV, hole barrier 2.75 eV, dipole +2.18 eV and work of separation 1.47 J/m², with a bare work function of 4.75 eV for W₂C and C–Lu nearest across (its joined cell's furthest atom, of Lu, moved 0.69 Å)"], "bonding": "shortest distance across 2.29 Å (C–Lu, the film's atom first); contacts within 1.17 times their covalent radii and 0.7 Å of both atoms' shortest: C–Lu 3.0 per nm² at 2.29–2.64 Å, W–S 6.9 per nm² at 2.46–2.67 Å, C–K 3.0 per nm² at 2.86–3.21 Å, W–K 3.0 per nm² at 2.99–3.31 Å, W–Lu 3.0 per nm² at 3.19–3.30 Å", "structure": {"cell_A": [[3.928, 8.554, 0.0], [-7.856, 8.554, 0.0], [0.0, 0.0, 44.8]], "symbols": "S K Lu S S K Lu S S K Lu S S K Lu S S K Lu S S K Lu S S K Lu S S K Lu S S K Lu S S K Lu S S K Lu S S K Lu S S K Lu S S K Lu S S K Lu S S K Lu S S K Lu S S K Lu S S K Lu S S K Lu S S K Lu S W W C C W W W W C C W W W W C C W W W W C C W W W W C C W W W W C C W W W W C C W W W W C C W W W W C C W W W W C C W W W W C C W W W W C C W W W W C C W W W W C C W W W W C C W W W W C C W W", "substrate_atoms": 84, "positions_from_the_learned_potential_A": [[-1.96, 8.71, 7.25], [-3.92, 6.21, 7.25], [0.0, 10.4, 7.67], [-1.96, 12.28, 7.63], [0.0, 10.51, 10.25], [-5.89, 8.04, 10.31], [-1.96, 12.39, 10.31], [-3.93, 5.65, 10.5], [-1.96, 12.34, 13.03], [-0.0, 9.89, 13.22], [-3.93, 5.62, 13.22], [-5.89, 7.45, 13.41], [-3.93, 5.59, 15.91], [-1.96, 11.7, 16.1], [-5.89, 7.42, 16.1], [-0.0, 9.25, 16.29], [-5.89, 7.39, 18.79], [-3.93, 4.95, 18.99], [-0.0, 9.22, 18.99], [-1.96, 11.05, 19.18], [0.06, 9.22, 21.63], [-5.95, 6.71, 21.78], [-1.93, 11.04, 21.87], [-3.95, 4.42, 22.13], [-1.6, 10.85, 24.54], [-3.89, 8.41, 24.63], [-3.9, 12.16, 25.01], [-2.52, 14.41, 24.65], [-5.89, 8.71, 7.25], [-3.92, 14.77, 7.25], [-3.93, 10.4, 7.67], [-5.89, 12.28, 7.63], [-3.93, 10.51, 10.25], [1.97, 8.04, 10.31], [-5.89, 12.39, 10.31], [-3.93, 14.2, 10.5], [-5.89, 12.34, 13.03], [-3.93, 9.89, 13.22], [-3.93, 14.17, 13.22], [1.96, 7.45, 13.41], [-3.93, 14.14, 15.91], [-5.89, 11.7, 16.1], [1.96, 7.42, 16.1], [-3.93, 9.25, 16.29], [1.96, 7.39, 18.79], [-3.93, 13.5, 18.99], [-3.93, 9.22, 18.99], [-5.89, 11.05, 19.18], [-3.9, 9.12, 21.67], [2.05, 6.6, 21.85], [-5.88, 10.92, 21.89], [-3.96, 12.65, 22.14], [-6.05, 10.63, 24.67], [3.78, 8.37, 24.46], [-0.02, 4.32, 24.7], [2.12, 5.63, 25.0], [1.97, 8.71, 7.25], [0.01, 6.21, 7.25], [0.0, 1.85, 7.67], [-1.96, 3.73, 7.63], [0.0, 1.95, 10.25], [-1.96, 8.04, 10.31], [-1.96, 3.83, 10.31], [0.0, 5.65, 10.5], [-1.96, 3.78, 13.03], [-0.0, 1.34, 13.22], [-0.0, 5.62, 13.22], [-1.96, 7.45, 13.41], [-0.0, 5.59, 15.91], [-1.96, 3.14, 16.1], [-1.96, 7.42, 16.1], [-0.0, 0.7, 16.29], [-1.96, 7.39, 18.79], [-0.0, 4.95, 18.99], [-0.0, 0.67, 18.99], [-1.96, 2.5, 19.18], [-0.09, 0.65, 21.66], [-1.9, 6.8, 21.91], [-2.01, 2.6, 21.85], [0.03, 4.3, 22.01], [-2.1, 2.82, 24.68], [0.59, 8.72, 24.44], [-0.29, 13.1, 25.04], [-1.44, 6.69, 25.26], [-0.69, 5.44, 37.24], [2.3, 6.85, 37.24], [-1.65, 7.21, 37.55], [0.8, 6.14, 36.03], [-0.27, 8.01, 36.06], [-3.04, 6.42, 36.06], [2.09, 6.81, 34.46], [-0.49, 5.48, 34.46], [-0.67, 9.35, 34.48], [1.78, 8.28, 33.02], [-2.96, 6.55, 33.03], [-0.35, 7.88, 33.03], [-0.54, 5.41, 31.5], [2.15, 6.89, 31.5], [-1.66, 7.23, 31.5], [0.81, 6.16, 30.08], [-0.35, 7.98, 30.05], [-2.97, 6.45, 30.06], [2.11, 6.79, 28.54], [-0.49, 5.47, 28.58], [-0.72, 9.38, 28.4], [1.79, 8.28, 27.0], [-2.93, 6.53, 27.23], [-0.2, 7.74, 27.27], [1.27, 9.72, 37.24], [0.33, 2.57, 37.24], [0.31, 11.49, 37.55], [-1.16, 1.87, 36.03], [-2.23, 3.73, 36.06], [-1.08, 10.7, 36.06], [0.12, 2.54, 34.46], [1.48, 9.75, 34.46], [-2.64, 5.08, 34.48], [-0.18, 4.01, 33.02], [-0.99, 10.82, 33.03], [-2.31, 3.61, 33.03], [1.41, 9.68, 31.48], [0.17, 2.61, 31.5], [0.29, 11.48, 31.5], [-1.19, 1.85, 30.05], [-2.28, 3.68, 30.09], [-1.05, 10.72, 30.03], [0.12, 2.57, 28.55], [1.4, 9.82, 28.47], [-2.6, 4.99, 28.49], [-0.13, 4.04, 26.98], [-1.32, 10.88, 27.07], [-2.1, 3.49, 27.13], [-5.6, 7.58, 37.24], [-2.61, 8.99, 37.24], [-6.56, 9.35, 37.55], [-4.11, 8.28, 36.03], [-5.18, 10.15, 36.06], [3.83, 8.56, 36.06], [-2.82, 8.95, 34.46], [-5.4, 7.61, 34.46], [-5.58, 11.49, 34.48], [-3.13, 10.42, 33.02], [-0.01, 0.13, 33.03], [-5.26, 10.02, 33.03], [-5.44, 7.53, 31.45], [-2.78, 9.04, 31.45], [-6.55, 9.35, 31.5], [-4.11, 8.29, 29.99], [-5.24, 10.12, 30.04], [-0.03, 0.04, 30.07], [-2.85, 8.94, 28.39], [-5.37, 7.68, 28.39], [-5.6, 11.55, 28.48], [-3.31, 10.42, 26.87], [-0.17, 0.24, 27.41], [-5.28, 10.04, 27.17], [-3.64, 11.86, 37.24], [-0.65, 13.26, 37.24], [-4.6, 13.63, 37.55], [-2.14, 12.56, 36.03], [-3.21, 14.42, 36.06], [1.87, 4.28, 36.06], [-0.86, 13.23, 34.46], [-3.43, 11.89, 34.46], [-3.62, 15.77, 34.48], [-5.09, 6.15, 33.02], [1.95, 4.41, 33.03], [-3.29, 14.3, 33.03], [-3.47, 11.81, 31.46], [-0.82, 13.3, 31.47], [-4.58, 13.63, 31.51], [-2.14, 12.56, 29.98], [-3.24, 14.38, 30.06], [1.93, 4.32, 30.09], [-0.81, 13.12, 28.4], [-3.47, 11.97, 28.4], [-3.58, 15.69, 28.47], [-4.86, 6.19, 26.93], [1.82, 4.59, 27.2], [-2.91, 14.28, 27.1]], "relaxed_positions_A": [[-1.96, 8.71, 7.25], [-3.92, 6.21, 7.25], [0.0, 10.4, 7.67], [-1.96, 12.28, 7.63], [0.0, 10.51, 10.25], [-5.89, 8.04, 10.31], [-1.96, 12.39, 10.31], [-3.93, 5.65, 10.5], [-1.96, 12.34, 13.03], [0.0, 9.89, 13.22], [-3.93, 5.62, 13.22], [-5.89, 7.45, 13.41], [-3.93, 5.59, 15.91], [-1.96, 11.7, 16.1], [-5.89, 7.42, 16.1], [0.0, 9.25, 16.29], [-5.89, 7.39, 18.79], [-3.93, 4.95, 18.99], [0.0, 9.22, 18.99], [-1.96, 11.05, 19.18], [0.06, 9.23, 21.61], [-5.97, 6.71, 21.8], [-1.92, 11.03, 21.87], [-3.95, 4.42, 22.12], [-1.61, 10.85, 24.55], [-3.91, 8.4, 24.63], [-3.91, 12.14, 24.96], [-2.52, 14.39, 24.67], [-5.89, 8.71, 7.25], [-3.92, 14.77, 7.25], [-3.93, 10.4, 7.67], [-5.89, 12.28, 7.63], [-3.93, 10.51, 10.25], [1.97, 8.04, 10.31], [-5.89, 12.39, 10.31], [-3.93, 14.2, 10.5], [-5.89, 12.34, 13.03], [-3.93, 9.89, 13.22], [-3.93, 14.17, 13.22], [1.96, 7.45, 13.41], [-3.93, 14.14, 15.91], [-5.89, 11.7, 16.1], [1.96, 7.42, 16.1], [-3.93, 9.25, 16.29], [1.96, 7.39, 18.79], [-3.93, 13.5, 18.99], [-3.93, 9.22, 18.99], [-5.89, 11.05, 19.18], [-3.9, 9.14, 21.66], [2.04, 6.6, 21.88], [-5.89, 10.93, 21.9], [-3.95, 12.65, 22.13], [-6.05, 10.61, 24.63], [3.77, 8.35, 24.46], [-0.03, 4.33, 24.72], [2.15, 5.59, 25.01], [1.97, 8.71, 7.25], [0.01, 6.21, 7.25], [0.0, 1.85, 7.67], [-1.96, 3.73, 7.63], [0.0, 1.95, 10.25], [-1.96, 8.04, 10.31], [-1.96, 3.83, 10.31], [0.0, 5.65, 10.5], [-1.96, 3.78, 13.03], [0.0, 1.34, 13.22], [0.0, 5.62, 13.22], [-1.96, 7.45, 13.41], [0.0, 5.59, 15.91], [-1.96, 3.14, 16.1], [-1.96, 7.42, 16.1], [0.0, 0.7, 16.29], [-1.96, 7.39, 18.79], [0.0, 4.95, 18.99], [0.0, 0.67, 18.99], [-1.96, 2.5, 19.18], [-0.1, 0.66, 21.65], [-1.89, 6.8, 21.92], [-2.0, 2.61, 21.85], [0.04, 4.29, 22.04], [-2.12, 2.86, 24.66], [0.61, 8.77, 24.43], [-0.28, 13.1, 24.98], [-1.41, 6.74, 25.21], [-0.68, 5.43, 37.26], [2.3, 6.84, 37.26], [-1.64, 7.2, 37.57], [0.81, 6.14, 36.05], [-0.26, 8.0, 36.08], [-3.03, 6.41, 36.09], [2.1, 6.8, 34.49], [-0.48, 5.47, 34.49], [-0.66, 9.34, 34.5], [1.79, 8.28, 33.04], [-2.95, 6.54, 33.05], [-0.34, 7.87, 33.05], [-0.52, 5.41, 31.52], [2.14, 6.88, 31.51], [-1.66, 7.23, 31.5], [0.82, 6.15, 30.07], [-0.35, 8.0, 30.06], [-2.96, 6.43, 30.07], [2.08, 6.8, 28.53], [-0.49, 5.46, 28.58], [-0.7, 9.36, 28.39], [1.79, 8.28, 26.99], [-2.91, 6.5, 27.2], [-0.22, 7.75, 27.25], [1.28, 9.71, 37.26], [0.34, 2.56, 37.26], [0.32, 11.48, 37.57], [-1.15, 1.86, 36.05], [-2.22, 3.72, 36.08], [-1.07, 10.69, 36.09], [0.13, 2.53, 34.49], [1.49, 9.74, 34.49], [-2.63, 5.07, 34.5], [-0.17, 4.0, 33.04], [-0.99, 10.81, 33.05], [-2.3, 3.6, 33.05], [1.42, 9.66, 31.49], [0.15, 2.6, 31.5], [0.3, 11.47, 31.5], [-1.19, 1.85, 30.03], [-2.28, 3.7, 30.11], [-0.99, 10.7, 30.02], [0.12, 2.57, 28.54], [1.42, 9.82, 28.45], [-2.63, 4.99, 28.49], [-0.12, 4.06, 26.99], [-1.31, 10.86, 27.09], [-2.1, 3.52, 27.13], [-5.59, 7.57, 37.26], [-2.61, 8.98, 37.26], [-6.55, 9.34, 37.57], [-4.1, 8.27, 36.05], [-5.17, 10.14, 36.08], [3.84, 8.55, 36.09], [-2.81, 8.94, 34.49], [-5.39, 7.61, 34.49], [-5.57, 11.48, 34.5], [-3.12, 10.41, 33.04], [-0.0, 0.12, 33.05], [-5.25, 10.01, 33.05], [-5.42, 7.52, 31.47], [-2.79, 9.03, 31.47], [-6.55, 9.34, 31.5], [-4.1, 8.28, 29.98], [-5.23, 10.13, 30.07], [-0.02, -0.01, 30.07], [-2.85, 8.93, 28.39], [-5.35, 7.68, 28.37], [-5.59, 11.52, 28.49], [-3.32, 10.41, 26.86], [-0.15, 0.24, 27.43], [-5.3, 10.07, 27.13], [-3.63, 11.85, 37.26], [-0.64, 13.25, 37.26], [-4.59, 13.62, 37.57], [-2.14, 12.55, 36.05], [-3.2, 14.42, 36.08], [1.88, 4.27, 36.09], [-0.85, 13.22, 34.49], [-3.42, 11.88, 34.49], [-3.61, 15.76, 34.5], [-5.08, 6.14, 33.04], [1.96, 4.4, 33.05], [-3.29, 14.29, 33.05], [-3.44, 11.8, 31.48], [-0.83, 13.28, 31.5], [-4.57, 13.62, 31.51], [-2.13, 12.55, 29.98], [-3.24, 14.4, 30.07], [1.94, 4.29, 30.11], [-0.82, 13.13, 28.39], [-3.46, 11.96, 28.4], [-3.57, 15.68, 28.46], [-4.84, 6.18, 26.89], [1.84, 4.57, 27.24], [-2.91, 14.26, 27.13]], "largest_force_eV_per_A": 0.06}, "notes_on_the_results": {"warnings": ["The crystals have begun to react or mix, and the values include that. These atoms have lost at least half of their shortest bonds to their own crystal, and are bonded to the other: 1 S of KLuS₂ (from Lu to W)."]}, "run_times": ["structure search with the learned potential PET-MAD and D3 (180 atoms): 253 s on 16 vCPUs (AMD EPYC).", "r²SCAN+rVV10 potentials and edges of a bulk crystal in our DFT code (4 atoms): 3 s on 16 vCPUs (AMD EPYC).", "HSE06 band edges of a bulk crystal in our DFT code (4 atoms): 24 s on 16 vCPUs (AMD EPYC).", "r²SCAN+rVV10 relaxation of a slab in our DFT code, 5 runs (84 to 180 atoms): 208 to 5,752 s each on 16 vCPUs (AMD EPYC, Intel Xeon).", "r²SCAN+rVV10 single point of a slab in our DFT code, 2 runs (180 atoms): 1,328 to 1,706 s each on 60 vCPUs (Intel Xeon).", "r²SCAN+rVV10 single point of a slab in our DFT code (84 atoms): 527 s on 16 vCPUs (Intel Xeon).", "r²SCAN+rVV10 relaxation of a slab in our DFT code, 2 runs (96 atoms): 126 to 164 s each on 16 vCPUs (Intel Xeon).", "r²SCAN+rVV10 single point of a slab in our DFT code, 2 runs (96 atoms): 96 to 109 s each on 16 vCPUs (AMD EPYC, Intel Xeon)."]}